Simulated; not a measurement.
{"series": "Single impacts of Ar on β-Si₃N₄(0001) with 6.0 NH₂ and 6.0 NH per nm², after 4.0 exchanges per nm² of NH₂ for F, along the normal, aimed at a point 0.1 Å from the highest Si atom", "what_changes": "the impact's energy", "about": "These values are gathered from the members' own records, and the series may have further members that aren't given here. A pair of members is compared in the methods that have both. The methods disagree on it if two put it in opposite orders, each by more than any stated margin, and it's otherwise too close to tell if one is within that margin. Signs are counted likewise. A percentage is null where the mean size is within the margin. Agreement between methods doesn't show that they're right.", "quantities": [{"quantity": "the share of its energy that the projectile takes away, in %", "methods_and_checks": ["Each value is from one trajectory of a neutral atom into a slab at rest, by Born–Oppenheimer dynamics in VASP in the functional that is named. It hasn't been checked against measurements. The periodic cells are small, which can change what leaves and the damage. Such cells were tested against much larger ones with Ar, on a learned potential. Where either cell lost an atom off its top, both lost as many in about 70%. The counts of broken bonds differed by 28% of their mean. Bonds are judged by distance."], "members": [{"member": "25 eV", "note": "In r²SCAN: The Ar is reflected, and keeps 4.14 eV (16.6% of its energy). Nothing else leaves within 277 fs. No bond is left broken or new. Its own record lists a doubt.", "r²SCAN": 16.6}, {"member": "50 eV", "note": "In r²SCAN: The Ar is reflected, and keeps 3.03 eV (6.1% of its energy). Knocked off the top: H₂. Once relaxed, atoms of the slab that have moved by over 1 Å: 1 N and 1 H (the deepest began 0.8 Å beneath the host's top). The furthest move is 2.09 Å. Bonds between its remaining atoms that are broken: 1 Si–N. New ones: 1 Si–N and 1 N–N (1.40 to 1.71 Å). Its own record lists a doubt.", "r²SCAN": 6.1}]}, {"quantity": "the projectile's greatest depth beneath the host's highest atom, in Å", "methods_and_checks": ["Each value is from one trajectory of a neutral atom into a slab at rest, by Born–Oppenheimer dynamics in VASP in the functional that is named. It hasn't been checked against measurements."], "members": [{"member": "25 eV", "note": "Its own record lists a doubt.", "r²SCAN": 0.14}, {"member": "50 eV", "note": "Its own record lists a doubt.", "r²SCAN": 0.43}]}, {"quantity": "the greatest kinetic energy of any of the slab's atoms, in eV", "methods_and_checks": ["Each value is from one trajectory of a neutral atom into a slab at rest, by Born–Oppenheimer dynamics in VASP in the functional that is named. It hasn't been checked against measurements."], "members": [{"member": "25 eV", "note": "Its own record lists a doubt.", "r²SCAN": 5.7}, {"member": "50 eV", "note": "Its own record lists a doubt.", "r²SCAN": 11.25}]}, {"quantity": "the potential energy at the step with the greatest force on the projectile, in eV", "methods_and_checks": ["Single points in VASP on structures from one r²SCAN trajectory for each member, counted from the slab at rest and the projectile far away. All the methods share those structures, and what an impact leaves is partly chance, so their agreement doesn't make a jump between members a trend. No such energy has been checked against a measurement."], "members": [{"member": "25 eV", "note": "Its own record lists a doubt.", "r²SCAN": 14.95, "r²SCAN+rVV10": 14.71, "PBEsol": 13.92, "RPBE": 15.68}, {"member": "50 eV", "note": "Its own record lists a doubt.", "r²SCAN": 22.8, "r²SCAN+rVV10": 22.58, "PBEsol": 21.54, "RPBE": 23.49}], "agreement": {"margin": 0.2, "all methods": {"on_each_member's_sign": {"agree": 2, "disagree": 0}, "on_each_pair's_order": {"agree": 1, "disagree": 0}}, "r²SCAN+rVV10 against r²SCAN": {"on_each_member's_sign": {"agree": 2, "disagree": 0}, "on_each_pair's_order": {"agree": 1, "disagree": 0}, "mean_difference": -0.23, "mean_absolute_difference_as_percent_of_the_mean_size": 1.2, "mean_absolute_difference_in_changes_between_members_as_percent_of_their_mean_size": 0.3}, "PBEsol against r²SCAN": {"on_each_member's_sign": {"agree": 2, "disagree": 0}, "on_each_pair's_order": {"agree": 1, "disagree": 0}, "mean_difference": -1.15, "mean_absolute_difference_as_percent_of_the_mean_size": 6.1, "mean_absolute_difference_in_changes_between_members_as_percent_of_their_mean_size": 2.9}, "RPBE against r²SCAN": {"on_each_member's_sign": {"agree": 2, "disagree": 0}, "on_each_pair's_order": {"agree": 1, "disagree": 0}, "mean_difference": 0.71, "mean_absolute_difference_as_percent_of_the_mean_size": 3.8, "mean_absolute_difference_in_changes_between_members_as_percent_of_their_mean_size": 0.5}}}]}